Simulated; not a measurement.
{"material": "amorphous Si₈₆Al₁₄ oxynitride with 28% N", "family": "silicate, aluminate and oxynitride glasses", "design": {"Al": 14, "Mg": 0, "Sr": 0, "La": 0, "Y": 0, "Sc": 0, "Ta": 0, "Ti": 0, "nitrogen": 28}, "nominal_atomic_percent": {"Si": 31.93, "Al": 5.2, "O": 45.26, "N": 17.6}, "method": "One small cell of this glass, which a learned potential quenched from the melt. r²SCAN in the DFT code relaxed the atoms without spin, in a cell whose volume the potential had set, and HSE06 was run on the result. A gap lies between a cell's highest filled and lowest empty levels at Γ, so tail and defect states count. The formation energy is from the elements' crystals and O₂ and N₂ molecules, with no correction. The quench is many orders of magnitude faster than any real melt's, and the glass has no hydrogen or pores, so a deposited film may be denser or lighter. This composition may crystallise, unmix or lose nitrogen when it is really melted.", "check_against_measurements": "None of these values has been checked against measurements.", "atoms_in_the_cell": {"Al": 4, "N": 14, "O": 35, "Si": 25}, "shows_crystalline_order": false, "formation_energy_ev_per_atom": -2.296, "r2scan_gap_ev": 3.713, "hse06_gap_ev": 4.659, "relaxation": {"converged": true, "steps": 6, "energy_change_ev": -0.104, "largest_force_left_ev_per_angstrom": 0.043}, "structure_from_the_learned_potential": {"cubic_cell_side_angstrom": 10.038, "positions_angstrom": {"Al": [[0.29, 6.18, 2.421], [0.968, 7.527, 4.707], [6.882, 3.716, 8.07], [1.104, 6.54, 9.494]], "N": [[1.56, 4.908, 8.714], [9.848, 4.595, 1.561], [8.446, 6.111, 2.912], [1.933, 8.167, 8.86], [4.794, 9.631, 4.681], [8.816, 3.564, 8.126], [9.206, 7.478, 5.155], [4.135, 4.775, 0.164], [6.701, 3.868, 1.779], [1.52, 3.232, 3.207], [6.254, 1.255, 3.525], [7.462, 6.889, 7.529], [2.208, 8.405, 5.898], [3.461, 2.886, 7.921]], "O": [[1.954, 6.283, 1.124], [3.136, 4.388, 5.406], [3.195, 0.606, 9.503], [9.761, 9.514, 1.012], [8.34, 3.127, 3.332], [9.369, 1.23, 6.495], [4.826, 7.493, 6.488], [2.166, 3.149, 0.543], [9.857, 8.45, 7.404], [6.835, 5.252, 9.44], [9.319, 6.673, 9.568], [2.399, 9.04, 1.309], [7.719, 1.203, 1.432], [6.712, 6.305, 5.042], [0.959, 3.267, 6.723], [3.494, 5.037, 2.893], [1.169, 0.486, 2.998], [5.909, 3.006, 9.358], [4.773, 2.422, 5.63], [4.726, 6.836, 1.662], [5.581, 9.245, 1.914], [5.469, 4.782, 6.924], [0.08, 1.989, 1.037], [6.916, 7.671, 0.21], [1.313, 5.843, 4.015], [3.602, 1.639, 3.393], [4.486, 8.442, 9.723], [8.748, 0.902, 9.021], [9.917, 5.778, 6.99], [4.011, 0.047, 7.088], [6.976, 2.137, 7.211], [1.815, 1.412, 5.219], [0.692, 7.946, 2.93], [1.599, 0.646, 7.552], [7.231, 8.522, 3.718]], "Si": [[3.528, 5.76, 1.442], [0.873, 3.296, 1.548], [0.848, 1.703, 6.439], [2.021, 1.671, 3.644], [3.257, 1.15, 8.006], [5.812, 4.218, 0.342], [4.157, 3.656, 6.473], [3.96, 8.835, 5.978], [6.08, 6.435, 6.528], [4.817, 1.341, 4.434], [2.839, 3.928, 9.314], [8.304, 4.511, 2.368], [1.401, 8.811, 7.395], [2.366, 4.564, 3.955], [9.052, 0.898, 0.575], [2.994, 9.05, 9.845], [7.155, 2.296, 2.518], [8.477, 1.897, 7.728], [6.036, 9.544, 3.432], [0.234, 4.364, 7.733], [7.724, 6.663, 9.262], [9.044, 7.147, 6.782], [5.482, 8.038, 0.872], [0.982, 9.278, 2.017], [7.894, 7.087, 4.161]]}}, "structure_relaxed_by_dft": {"cubic_cell_side_angstrom": 10.038, "positions_angstrom": {"Al": [[0.26, 6.166, 2.421], [0.955, 7.527, 4.71], [6.928, 3.667, 8.12], [1.104, 6.553, 9.484]], "N": [[1.572, 4.931, 8.711], [9.846, 4.601, 1.532], [8.43, 6.108, 2.897], [1.931, 8.191, 8.86], [4.784, 9.63, 4.673], [8.835, 3.541, 8.152], [9.192, 7.459, 5.152], [4.142, 4.784, 0.164], [6.707, 3.861, 1.768], [1.513, 3.23, 3.198], [6.258, 1.255, 3.529], [7.449, 6.86, 7.527], [2.2, 8.407, 5.897], [3.454, 2.897, 7.911]], "O": [[1.976, 6.32, 1.104], [3.128, 4.381, 5.39], [3.214, 0.624, 9.504], [9.754, 9.514, 1.032], [8.369, 3.109, 3.299], [9.382, 1.233, 6.499], [4.822, 7.501, 6.48], [2.163, 3.165, 0.543], [9.857, 8.439, 7.395], [6.86, 5.225, 9.455], [9.311, 6.678, 9.558], [2.402, 9.075, 1.315], [7.703, 1.205, 1.412], [6.696, 6.301, 5.032], [0.96, 3.28, 6.728], [3.476, 5.048, 2.882], [1.165, 0.48, 3.035], [5.895, 2.991, 9.362], [4.788, 2.423, 5.638], [4.759, 6.826, 1.683], [5.57, 9.253, 1.913], [5.44, 4.796, 6.901], [0.084, 1.975, 1.053], [6.917, 7.672, 0.213], [1.29, 5.833, 4.018], [3.61, 1.663, 3.409], [4.466, 8.42, 9.735], [8.772, 0.891, 9.027], [9.921, 5.779, 6.993], [4.017, 0.03, 7.103], [6.993, 2.106, 7.242], [1.834, 1.424, 5.232], [0.692, 7.946, 2.921], [1.611, 0.65, 7.555], [7.221, 8.514, 3.723]], "Si": [[3.536, 5.78, 1.438], [0.86, 3.294, 1.536], [0.855, 1.718, 6.441], [2.022, 1.688, 3.651], [3.269, 1.159, 8.0], [5.808, 4.207, 0.338], [4.158, 3.663, 6.456], [3.959, 8.838, 5.971], [6.064, 6.43, 6.508], [4.825, 1.342, 4.437], [2.84, 3.948, 9.32], [8.299, 4.504, 2.355], [1.391, 8.816, 7.395], [2.354, 4.563, 3.94], [9.047, 0.895, 0.579], [2.992, 9.071, 9.848], [7.166, 2.294, 2.511], [8.492, 1.878, 7.734], [6.042, 9.551, 3.431], [0.238, 4.368, 7.746], [7.714, 6.651, 9.267], [9.035, 7.135, 6.782], [5.486, 8.035, 0.877], [0.975, 9.292, 2.026], [7.879, 7.076, 4.151]]}}, "run_times": ["a learned potential's quench at 7 K/ps in LAMMPS, 4 melts to a run, 4 runs (399 to 404 atoms): 4,916 to 4,999 s each on 4 vCPUs (AMD EPYC).", "a learned potential's quench of 6 small cells in LAMMPS (81 atoms): 252 s on 4 vCPUs (AMD EPYC).", "r²SCAN relaxation, 6 runs (78 to 81 atoms): 15 to 38 s each on 16 vCPUs (AMD EPYC).", "r²SCAN single point, 6 runs (78 to 81 atoms): 6 to 11 s each on 16 vCPUs (AMD EPYC).", "HSE06 single point, 6 runs (78 to 81 atoms): 13 to 22 s each on 16 vCPUs (AMD EPYC)."]}